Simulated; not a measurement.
{"property": "ideal shear strength", "host": "ZrSi2", "host_structure": "C49", "load": "shear on (0 1 0) along [0 0 1]", "series": ["Ideal strengths of C49 ZrSi2", "The ideal strength of C49 crystals in shear on (0 1 0) along [0 0 1]"], "definition": "The crystal's (0 1 0) planes, whose normal is z, are sheared evenly towards [0 0 1], which is x, with its atoms and the other five stresses relaxed. The ideal strength is the first peak of the true stress against the engineering strain, along a path that keeps the cell's periodicity and the symmetry that the load leaves. It is an upper bound for a crystal with no defects, and real ones usually fail far below it.", "method": "r²SCAN, PBEsol and RPBE each relaxed the crystal and followed its own path, in VASP 6.6.1 (a patched build), in a cell of 6 atoms with 1,280 k-points and Methfessel–Paxton smearing of 0.2 eV. All values are from plane waves to 600 eV and the PAW datasets Zr_sv_GW and Si. Stresses were corrected for the basis's Pulay stress. An optimiser of ours relaxed whatever the load's symmetry leaves free, until what was left should change the stress by about 1% or 0.02 GPa, though a point, even the peak, can be some 6% high where the crystal is about to give way. The highest point was then nudged, within that symmetry, and relaxed again more tightly. A fall of under 2% or 0.12 GPa isn't counted as a peak. The peak is the highest calculated point, so its strain can be off by half a step, and its stress can be about 2% low. The runs had no spin, and at the highest stress a start from parallel moments found no lower state. r²SCAN's path was tested near its highest stress, and further back if it was unstable there. The test took the phonons by finite displacements (Phonopy), at the 4 wavevectors of a supercell of 24 atoms with 120 k-points, and long waves in every direction from the elastic constants under that stress. It misses instabilities at other wavevectors, and any that has healed by that strain. Wavevectors are in the conventional cell's reciprocal vectors. There is no spin–orbit coupling, zero-point motion or temperature.", "known_errors": "On the cases calculated so far, the main method missed its check against published measurements, most of them taken from abstracts or at second hand: a crystal's lowest limit in shear differed from the stress at an indenter's first pop-in by 38% (1.9 GPa) at the median of 22 crystals, and was the higher in 12, and the order was right in 83% of the pairs whose measurements differ by over 30%. In a sample of cases, a finer k-mesh with less smearing moved most peaks by under 1%, but several metals' by up to 7%. Where a curve pauses, the mesh can also decide whether that pause counts as the first peak, and so change the value severalfold. Single points in a second code, our DFT code, on the same structures gave most peak stresses within 2%, and all over 1 GPa within 6%. A metal's first slope is less certain than its peak. ", "peak_stress_GPa": {"r2SCAN": 15.2, "PBEsol": 15.4, "RPBE": 13.6}, "agreement": "The methods span 1.8 GPa, or 12% of their mean size.", "strain_at_the_peak_percent": {"r2SCAN": 17.5, "PBEsol": 17.5, "RPBE": 17.5}, "how_the_path_ends": {"r2SCAN, PBEsol and RPBE": "The stress passes through a smooth peak."}, "earlier_instability": "In r²SCAN no tested phonon or long wave is clearly unstable at a strain of 15.8%, where the stress is 98% of its highest.", "peak_stress_over_modulus_under_this_load_r2SCAN": 0.138, "unstrained_crystal": {"space_group": "Cmcm (63)", "conventional_cell_to_which_the_indices_refer": {"r2SCAN": {"a_ang": 3.686, "b_ang": 14.869, "c_ang": 3.666}, "PBEsol": {"a_ang": 3.675, "b_ang": 14.573, "c_ang": 3.659}, "RPBE": {"a_ang": 3.721, "b_ang": 14.893, "c_ang": 3.695}}, "modulus_under_this_load_from_the_elastic_constants_r2SCAN_GPa": 110, "the_same_from_a_parabola_through_the_path's_first_three_points_r2SCAN_GPa": 110, "structure_r2SCAN": {"cell_ang": [[0.0, 1.843, -7.434], [0.0, 1.843, 7.434], [3.666, 0.0, 0.0]], "atoms_ang": ["Zr 0.917 1.843 -5.859", "Zr 2.750 1.843 5.859", "Si 0.917 1.843 3.714", "Si 2.750 1.843 -3.714", "Si 0.917 1.843 -0.767", "Si 2.750 1.843 0.767"]}}, "path_r2SCAN": {"columns": ["strain_percent", "stress_GPa", "energy_meV_per_atom", "volume_change_percent", "strain_along_z_percent", "the_Zr–Si_bond_that_stretches_most_ang"], "rows": ["0.0 | 0.0 | 0.0 | 0.0 | 0.0 | 2.821", "1.4 | 1.54 | 1.1 | 0.0 | 0.0 | 2.837", "3.5 | 3.84 | 7.0 | 0.2 | 0.1 | 2.862", "7.0 | 7.61 | 28.0 | 0.6 | 0.4 | 2.912", "10.5 | 11.1 | 62.3 | 1.3 | 1.0 | 2.973", "14.0 | 14.0 | 108.4 | 2.2 | 1.8 | 3.063", "15.8 | 14.9 | 134.8 | 2.7 | 2.3 | 3.139", "17.5 | 15.2 | 162.3 | 3.3 | 2.9 | 3.231", "19.2 | 14.7 | 189.3 | 3.9 | 3.6 | 3.352", "21.0 | 13.4 | 214.8 | 4.5 | 4.2 | 3.492"]}, "tests_of_stability_r2SCAN": {"columns": ["strain_percent", "lowest_phonon", "stiffness_of_the_softest_long_wave_GPa"], "rows": ["15.8 | 1.21 THz at q = (0, 1, 0) | 35.3"]}, "path_PBEsol_strain_percent_and_stress_GPa": "0.0 0.0; 1.4 1.62; 3.5 4.02; 7.0 7.91; 10.5 11.5; 14.0 14.2; 17.5 15.4; 19.2 15.1; 21.0 13.7", "path_RPBE_strain_percent_and_stress_GPa": "0.0 0.0; 1.4 1.41; 3.5 3.53; 7.0 6.97; 10.5 10.1; 14.0 12.6; 17.5 13.6; 19.2 13.2; 21.0 12.1", "at_the_highest_stress_r2SCAN": {"space_group": "C2/m (12)", "stresses_xx_yy_zz_yz_xz_xy_GPa_tension_positive": [0.0, 0.0, 0.0, 0.0, 15.2, 0.0], "bonds_in_the_cell_with_their_lengths_unstrained_and_here_ang": ["2 Zr–Si: 2.82 to 3.23", "1 Si–Si: 2.39 to 2.54", "4 Zr–Si: 2.72 to 2.83", "4 Zr–Si: 2.82 to 2.87", "4 Zr–Si: 2.98 to 3.01", "2 Si–Si: 2.60 to 2.62", "2 Si–Si: 2.60 to 2.59", "4 Zr–Si: 2.72 to 2.63", "2 Zr–Si: 2.82 to 2.70", "1 Si–Si: 2.39 to 2.28"], "structure": {"cell_ang": [[-1.301, 1.836, -7.65], [1.301, 1.836, 7.65], [3.695, 0.0, 0.0]], "atoms_ang": ["Zr -0.144 1.836 -6.057", "Zr 3.839 1.836 6.057", "Si 1.564 1.836 3.763", "Si 2.131 1.836 -3.763", "Si 0.838 1.836 -0.771", "Si 2.857 1.836 0.771"]}}, "run_times": ["r²SCAN relaxation of the crystal, in VASP (6 atoms): 765 s on 32 vCPUs (AMD EPYC).", "r²SCAN relaxations along the path, in VASP, 2 runs (6 atoms): 1,359 to 1,575 s each on 32 vCPUs (AMD EPYC).", "r²SCAN single point at the peak, and a trial of moments, in VASP (6 atoms): 415 s on 32 vCPUs (Intel Xeon).", "r²SCAN phonons and stiffness of the unstrained crystal, in VASP (36 atoms): 3,311 s on 32 vCPUs (AMD EPYC).", "r²SCAN phonons and stiffness of the strained crystal, in VASP (24 atoms): 5,023 s on 32 vCPUs (Intel Xeon).", "PBEsol relaxation of the crystal, in VASP (6 atoms): 126 s on 32 vCPUs (AMD EPYC).", "PBEsol relaxations along the path, in VASP (6 atoms): 1,283 s on 32 vCPUs (AMD EPYC).", "RPBE relaxation of the crystal, in VASP (6 atoms): 206 s on 32 vCPUs (AMD EPYC).", "RPBE relaxations along the path, in VASP (6 atoms): 1,020 s on 32 vCPUs (AMD EPYC)."]}